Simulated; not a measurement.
{"series": "Thermal ALD on NiAl(100) with Al(CH3)3", "what_changes": "the metal's precursor", "about": "These values are gathered from the members' own records, and the series may have further members that aren't given here. A pair of members is compared in the methods that have both. The methods disagree on it if two put it in opposite orders, each by more than any stated margin, and it's otherwise too close to tell if one is within that margin. Signs are counted likewise. A percentage is null where the mean size is within the margin. Agreement between methods doesn't show that they're right.", "quantities": [{"quantity": "the lowest temperature at which the precursor by itself goes on depositing its metal, or a carbide, nitride, oxide or phosphide of it, in K", "methods_and_checks": ["Our own mean-field simulations of thermal ALD on one face of the film, every 25 °C from 50 to 650 °C, with rate constants from plane-wave DFT: rev-vdW-DF2's structures and vibrations, and each functional's single points. Doses are 10 Pa of the precursor for 2 s and 100 Pa of each co-reactant for 10 s. optB88-vdW is close kin to rev-vdW-DF2, and RPBE has no dispersion, which can give a molecule a false barrier to landing. The model has only the film's own surface and buries free carbon only where a quantity says so, so it can miss the decomposition that ends a real window. It assumes that by-products never return, so that an uphill cycle can run, that a dose of Si or B limits itself, and that just one layer of a compound film can react in a cycle, and mixes freely. It also assumes that H and a co-reactant's own species don't crowd the precursor's, though in DFT's layers they do. Many windows rest on that, so a note gives rev-vdW-DF2's value with shared crowding where it differs. Each cycle has its own list of steps, whose choice can change a carbon-bearing precursor's growth hundreds of times, and decide whether there is any. A full layer can jam, since a step's products need their whole size in it, which can give a false lack of growth. Growth can be very sensitive to those sizes: making one residue 7% smaller cut one cycle's a hundredfold, and giving fragments that differ only in H their own sizes, in place of one, moved some onsets by over 200 K, in several functionals alike. Growth counts as the film's where it's near its composition, the precursor doesn't go on depositing with its residues, and no one foreign solid stays favoured, with over one atom a nm² of its foreign elements on the face, through all the doses (in unlimited growth, the precursor's) of the last cycle, or of most of the last ones where they swing. One usually is after some dose, so a real film may be impure. Growth doesn't count as self-limited where a longer dose of the precursor, or of a co-reactant with Al or Zn, was found to raise the deposit steeply, to several layers. All four functionals put every checked deposition from a halide, a carbonyl or RuO4 too far uphill, by about half of its enthalpy's mean size, so a lack of growth, or etching, may be false even where they agree. This model missed our pass mark against published processes (70% of each outcome right, and temperatures within 50 K, better than guessing their median and 75% in order). So did an earlier version, whose cases guided its changes. It ran at its own doses, on flat faces, and is fitted to no case, but wasn't built blind to any. Growth counted, self-limited or not, at any temperature that the paper tried, unless one foreign solid stayed favoured. The figures are rev-vdW-DF2's. Its new cases are too few for a pass. Of 6 processes that grew the metal, it grew it in 3, but all of those are just old cases with one more dose. In 6 that grew an oxide or a nitride, it grew no metal, but nothing else either. For 7 precursors, its temperatures of decomposition were a mean 219 K from the published ones (42% of the absolute temperature; +162 K with its sign), or 120 K (23%; +40 K) if their carbon can become graphite, against 85 K for guessing their median. Many of the published ones are only upper bounds, and one is disputed. On the old cases, which are no test of the changes, it grew the metal in 19 of the 24 that did (RPBE in 4, and rev-vdW-DF2 in 2 if every adsorbate crowds every other), and wrongly in 3 of the 11 that didn't. It was off by 78 K (16%; +58 K) in 18 lowest reported temperatures of growth, against 47 K for guessing, and by 267 K (50%; +255 K) in 8 of decomposition, or 126 K (24%; +37 K) with graphite, against 86 K. Temperatures outside 50 to 650 °C count as those ends, and without graphite 9 of the 15 precursors didn't decompose below 650 °C. Most of the processes that grew the metal burn the ligands of Ru, Rh or Ir, and none confirms the model's growth from a chloride, or of a silicide or an aluminide. The model also missed our pass mark on published processes for Co, Cu, Ni, Pt, W and four nitrides, with no silicide or aluminide among them. They were listed beforehand, but the model was then changed after runs on closely related cycles, and a few weren't calculated. In rev-vdW-DF2 it grew the metal in 13 of 15 that did (7 if every adsorbate crowds every other, and 4 in RPBE), though two of those were only a Cu precursor's own decomposition. The count stayed at 13 until more of nitrogen's steps were added, which made it 14, but that came after these results had been seen, so the gain is no test. It grew the metal in just 2 of 12 more that had been set aside as poorer tests. It grew a conducting nitride in 2 of 10 that did, and only from 450 °C. Of 28 that gave an oxide, another nitride or nothing, it wrongly grew the conductor in 11 (4 with that crowding), and nothing in 14. With O₂ or O₃ as the only co-reactant, all 12 processes of Co, Cu, Ni and W really gave oxides, but it gave the metal in 7. It was off by a mean 122 K (23% of the absolute temperature; +89 K with its sign) in 11 lowest reported temperatures of growth, most of all on the nitrides, against 79 K for guessing their median. In 11 temperatures of decomposition, many only bounds and none on Cu or Ni, it was off by 264 K (51%; +264 K), or 135 K (26%; +84 K) with graphite, against 66 K. Those figures count as 650 °C the 2 that didn't grow below that, and the 7 that didn't decompose (1 with graphite)."], "members": [{"member": "Ni(CH2CHCH2)2", "note": "With shared crowding, 823 K. Any metal from the precursor by itself grows at this compound face's rates, though it would soon cover the face, so such growth may be false. The precursor's carbon has no sink in the model's main runs, so any that stays shuts the face, and limits the growth by assumption. A lack of deposition by the precursor alone, or a window's upper end, is therefore no sign that it's stable. In the other limit, if its carbon can also become graphite with no barrier, which may be too easy, the precursor alone first goes on depositing at 575 °C in rev-vdW-DF2. Only bare C atoms and chains become graphite, so any other fragments can jam the face, and delay that by over 100 K.", "rev-vdW-DF2": 848.0, "r²SCAN+rVV10": 923.0, "optB88-vdW": 848.0, "RPBE": 873.0}, {"member": "Ni(CH2CHCH2)Cp", "note": "Any metal from the precursor by itself grows at this compound face's rates, though it would soon cover the face, so such growth may be false. As the precursor lands, a ligand already lets go of much of its hold on the metal, so its binding includes that, and its first barriers aren't those of the whole molecule. Whether a search finds such a form is partly chance, and can make similar precursors' binding differ by over 2 eV. The precursor's carbon has no sink in the model's main runs, so any that stays shuts the face, and limits the growth by assumption. A lack of deposition by the precursor alone, or a window's upper end, is therefore no sign that it's stable. In the other limit, if its carbon can also become graphite with no barrier, which may be too easy, the precursor alone first goes on depositing at 450 °C in rev-vdW-DF2. Only bare C atoms and chains become graphite, so any other fragments can jam the face, and delay that by over 100 K. Near or below the simulated amounts of C*, DFT's layers rebuild the face or react, so their saturation is unsure, and a real face may go on reacting.", "rev-vdW-DF2": 773.0, "r²SCAN+rVV10": 848.0, "optB88-vdW": 798.0, "RPBE": 823.0}, {"member": "Ni(CO)4", "note": "With shared crowding, 398 K. Any metal from the precursor by itself grows at this compound face's rates, though it would soon cover the face, so such growth may be false. The precursor's carbon has no sink in the model's main runs, so any that stays shuts the face, and limits the growth by assumption. A lack of deposition by the precursor alone, or a window's upper end, is therefore no sign that it's stable. In the other limit, if its carbon can also become graphite with no barrier, which may be too easy, the precursor alone first goes on depositing at 125 °C in rev-vdW-DF2. Only bare C atoms and chains become graphite, so any other fragments can jam the face, and delay that by over 100 K. In r²SCAN+rVV10 the equations couldn't be integrated at some temperatures up to 400 °C, which count as giving no growth. Near or below the simulated amounts of C* and O*, DFT's layers rebuild the face or react, so their saturation is unsure, and a real face may go on reacting.", "rev-vdW-DF2": 373.0, "r²SCAN+rVV10": 423.0, "optB88-vdW": 373.0, "RPBE": 523.0}, {"member": "Ni(EtCp)2", "note": "No temperature can be given in rev-vdW-DF2, r²SCAN+rVV10, optB88-vdW and RPBE. In r²SCAN+rVV10 and optB88-vdW it may lie at a temperature above 673 K whose equations couldn't be integrated. With shared crowding, 873 K. The precursor's carbon has no sink in the model's main runs, so any that stays shuts the face, and limits the growth by assumption. A lack of deposition by the precursor alone, or a window's upper end, is therefore no sign that it's stable. In the other limit, if its carbon can also become graphite with no barrier, which may be too easy, the precursor alone first goes on depositing at 400 °C in rev-vdW-DF2. Only bare C atoms and chains become graphite, so any other fragments can jam the face, and delay that by over 100 K. Near or below the simulated amounts of C*, DFT's layers rebuild the face or react, so their saturation is unsure, and a real face may go on reacting."}, {"member": "Ni(Me-amd)2", "note": "Perhaps lower in rev-vdW-DF2. With shared crowding, 448 K. Any metal from the precursor by itself grows at this compound face's rates, though it would soon cover the face, so such growth may be false. As the precursor lands, a ligand already lets go of much of its hold on the metal, so its binding includes that, and its first barriers aren't those of the whole molecule. Whether a search finds such a form is partly chance, and can make similar precursors' binding differ by over 2 eV. The precursor's carbon has no sink in the model's main runs, so any that stays shuts the face, and limits the growth by assumption. A lack of deposition by the precursor alone, or a window's upper end, is therefore no sign that it's stable. In the other limit, if its carbon can also become graphite with no barrier, which may be too easy, the precursor alone first goes on depositing at 50 °C in rev-vdW-DF2. Only bare C atoms and chains become graphite, so any other fragments can jam the face, and delay that by over 100 K. In r²SCAN+rVV10 the equations couldn't be integrated at some temperatures up to 400 °C, which count as giving no growth.", "r²SCAN+rVV10": 373.0, "optB88-vdW": 348.0, "RPBE": 348.0}, {"member": "Ni(acac)2", "note": "No temperature can be given in rev-vdW-DF2, r²SCAN+rVV10, optB88-vdW and RPBE. In rev-vdW-DF2, r²SCAN+rVV10, optB88-vdW and RPBE it may lie at a temperature above 673 K whose equations couldn't be integrated. As the precursor lands, a ligand already lets go of much of its hold on the metal, so its binding includes that, and its first barriers aren't those of the whole molecule. Whether a search finds such a form is partly chance, and can make similar precursors' binding differ by over 2 eV. The precursor's carbon has no sink in the model's main runs, so any that stays shuts the face, and limits the growth by assumption. A lack of deposition by the precursor alone, or a window's upper end, is therefore no sign that it's stable. In the other limit, if its carbon can also become graphite with no barrier, which may be too easy, the precursor alone still stops up to 650 °C in rev-vdW-DF2. Other residues, or fragments that don't reach bare C, can still shut the face, so that is no sign of stability either. In r²SCAN+rVV10 the equations couldn't be integrated at some temperatures up to 400 °C, which count as giving no growth. Near or below the simulated amounts of O*, DFT's layers rebuild the face or react, so their saturation is unsure, and a real face may go on reacting."}, {"member": "Ni(dmap)2", "note": "Perhaps lower in rev-vdW-DF2, r²SCAN+rVV10 and optB88-vdW. With shared crowding, 373 K. Any metal from the precursor by itself grows at this compound face's rates, though it would soon cover the face, so such growth may be false. As the precursor lands, a ligand already lets go of much of its hold on the metal, so its binding includes that, and its first barriers aren't those of the whole molecule. Whether a search finds such a form is partly chance, and can make similar precursors' binding differ by over 2 eV. The precursor's carbon has no sink in the model's main runs, so any that stays shuts the face, and limits the growth by assumption. A lack of deposition by the precursor alone, or a window's upper end, is therefore no sign that it's stable. In the other limit, if its carbon can also become graphite with no barrier, which may be too easy, the precursor alone first goes on depositing at 50 °C in rev-vdW-DF2. Only bare C atoms and chains become graphite, so any other fragments can jam the face, and delay that by over 100 K. Near or below the simulated amounts of O*, DFT's layers rebuild the face or react, so their saturation is unsure, and a real face may go on reacting.", "RPBE": 398.0}, {"member": "Ni(iPr-amd)2", "note": "No temperature can be given in rev-vdW-DF2, r²SCAN+rVV10, optB88-vdW and RPBE. In rev-vdW-DF2, r²SCAN+rVV10 and optB88-vdW it may lie at a temperature above 673 K whose equations couldn't be integrated. The precursor's carbon has no sink in the model's main runs, so any that stays shuts the face, and limits the growth by assumption. A lack of deposition by the precursor alone, or a window's upper end, is therefore no sign that it's stable. In the other limit, if its carbon can also become graphite with no barrier, which may be too easy, the precursor alone still stops up to 650 °C in rev-vdW-DF2. Other residues, or fragments that don't reach bare C, can still shut the face, so that is no sign of stability either. In r²SCAN+rVV10 the equations couldn't be integrated at some temperatures up to 400 °C, which count as giving no growth."}, {"member": "Ni(iPr-dad)2", "note": "No temperature can be given in rev-vdW-DF2, r²SCAN+rVV10, optB88-vdW and RPBE. In rev-vdW-DF2, r²SCAN+rVV10, optB88-vdW and RPBE it may lie at a temperature above 673 K whose equations couldn't be integrated. The precursor's carbon has no sink in the model's main runs, so any that stays shuts the face, and limits the growth by assumption. A lack of deposition by the precursor alone, or a window's upper end, is therefore no sign that it's stable. In the other limit, if its carbon can also become graphite with no barrier, which may be too easy, the precursor alone still stops up to 650 °C in rev-vdW-DF2. Other residues, or fragments that don't reach bare C, can still shut the face, so that is no sign of stability either. In r²SCAN+rVV10 the equations couldn't be integrated at some temperatures up to 400 °C, which count as giving no growth."}, {"member": "Ni(tmeda)Cl2", "note": "With shared crowding, 648 K. Any metal from the precursor by itself grows at this compound face's rates, though it would soon cover the face, so such growth may be false. As the precursor lands, a ligand already lets go of much of its hold on the metal, so its binding includes that, and its first barriers aren't those of the whole molecule. Whether a search finds such a form is partly chance, and can make similar precursors' binding differ by over 2 eV. The precursor's carbon has no sink in the model's main runs, so any that stays shuts the face, and limits the growth by assumption. A lack of deposition by the precursor alone, or a window's upper end, is therefore no sign that it's stable. In the other limit, if its carbon can also become graphite with no barrier, which may be too easy, the precursor alone first goes on depositing at 350 °C in rev-vdW-DF2. Only bare C atoms and chains become graphite, so any other fragments can jam the face, and delay that by over 100 K. Each functional takes free Ni(tmeda)Cl2 at its own lowest spin, with 0 unpaired electrons in rev-vdW-DF2, but 2 in r²SCAN+rVV10 and 2 in RPBE. On the face they all began from rev-vdW-DF2's spin, so one that favours another may bind it too weakly, by up to several tenths of an eV. Near or below the simulated amounts of C*, DFT's layers rebuild the face or react, so their saturation is unsure, and a real face may go on reacting.", "rev-vdW-DF2": 773.0, "r²SCAN+rVV10": 848.0, "optB88-vdW": 773.0, "RPBE": 848.0}, {"member": "NiCl2", "note": "For this halide the functionals may err downhill. rev-vdW-DF2's enthalpy of NiCl2(g) → Ni(s) + Cl2(g) at 25 °C is 0.29 eV, 63% under CCSD(T)'s 0.78 (which uses the metal's measured sublimation), and optB88-vdW's is near it. So their growth, above all by the precursor alone, may be false or begin too cold. Any metal from the precursor by itself grows at this compound face's rates, though it would soon cover the face, so such growth may be false. In rev-vdW-DF2 NiCl2's dose is over 10,000 times its vapour pressure at 50 to 275 °C, so it would probably just condense there. The model doesn't let it, so any growth there may be false.", "rev-vdW-DF2": 523.0, "r²SCAN+rVV10": 923.0, "optB88-vdW": 573.0, "RPBE": 898.0}, {"member": "NiCp(NO)", "note": "No temperature can be given in r²SCAN+rVV10 and optB88-vdW. With shared crowding, none. Any metal from the precursor by itself grows at this compound face's rates, though it would soon cover the face, so such growth may be false. As the precursor lands, a ligand already lets go of much of its hold on the metal, so its binding includes that, and its first barriers aren't those of the whole molecule. Whether a search finds such a form is partly chance, and can make similar precursors' binding differ by over 2 eV. The precursor's carbon has no sink in the model's main runs, so any that stays shuts the face, and limits the growth by assumption. A lack of deposition by the precursor alone, or a window's upper end, is therefore no sign that it's stable. In the other limit, if its carbon can also become graphite with no barrier, which may be too easy, the precursor alone still stops up to 650 °C in rev-vdW-DF2. Other residues, or fragments that don't reach bare C, can still shut the face, so that is no sign of stability either. Near or below the simulated amounts of O*, DFT's layers rebuild the face or react, so their saturation is unsure, and a real face may go on reacting.", "rev-vdW-DF2": 898.0, "RPBE": 923.0}]}, {"quantity": "the lowest temperature at which one dose of the precursor by itself leaves a C atom a nm² in broken ligands, in K", "methods_and_checks": ["Our own mean-field simulations of thermal ALD on one face of the film, every 25 °C from 50 to 650 °C, with rate constants from plane-wave DFT: rev-vdW-DF2's structures and vibrations, and each functional's single points. Doses are 10 Pa of the precursor for 2 s and 100 Pa of each co-reactant for 10 s. optB88-vdW is close kin to rev-vdW-DF2, and RPBE has no dispersion, which can give a molecule a false barrier to landing. The model has only the film's own surface and buries free carbon only where a quantity says so, so it can miss the decomposition that ends a real window. It assumes that by-products never return, so that an uphill cycle can run, that a dose of Si or B limits itself, and that just one layer of a compound film can react in a cycle, and mixes freely. It also assumes that H and a co-reactant's own species don't crowd the precursor's, though in DFT's layers they do. Many windows rest on that, so a note gives rev-vdW-DF2's value with shared crowding where it differs. Each cycle has its own list of steps, whose choice can change a carbon-bearing precursor's growth hundreds of times, and decide whether there is any. A full layer can jam, since a step's products need their whole size in it, which can give a false lack of growth. Growth can be very sensitive to those sizes: making one residue 7% smaller cut one cycle's a hundredfold, and giving fragments that differ only in H their own sizes, in place of one, moved some onsets by over 200 K, in several functionals alike. Growth counts as the film's where it's near its composition, the precursor doesn't go on depositing with its residues, and no one foreign solid stays favoured, with over one atom a nm² of its foreign elements on the face, through all the doses (in unlimited growth, the precursor's) of the last cycle, or of most of the last ones where they swing. One usually is after some dose, so a real film may be impure. Growth doesn't count as self-limited where a longer dose of the precursor, or of a co-reactant with Al or Zn, was found to raise the deposit steeply, to several layers. All four functionals put every checked deposition from a halide, a carbonyl or RuO4 too far uphill, by about half of its enthalpy's mean size, so a lack of growth, or etching, may be false even where they agree. This model missed our pass mark against published processes (70% of each outcome right, and temperatures within 50 K, better than guessing their median and 75% in order). So did an earlier version, whose cases guided its changes. It ran at its own doses, on flat faces, and is fitted to no case, but wasn't built blind to any. Growth counted, self-limited or not, at any temperature that the paper tried, unless one foreign solid stayed favoured. The figures are rev-vdW-DF2's. Its new cases are too few for a pass. Of 6 processes that grew the metal, it grew it in 3, but all of those are just old cases with one more dose. In 6 that grew an oxide or a nitride, it grew no metal, but nothing else either. For 7 precursors, its temperatures of decomposition were a mean 219 K from the published ones (42% of the absolute temperature; +162 K with its sign), or 120 K (23%; +40 K) if their carbon can become graphite, against 85 K for guessing their median. Many of the published ones are only upper bounds, and one is disputed. On the old cases, which are no test of the changes, it grew the metal in 19 of the 24 that did (RPBE in 4, and rev-vdW-DF2 in 2 if every adsorbate crowds every other), and wrongly in 3 of the 11 that didn't. It was off by 78 K (16%; +58 K) in 18 lowest reported temperatures of growth, against 47 K for guessing, and by 267 K (50%; +255 K) in 8 of decomposition, or 126 K (24%; +37 K) with graphite, against 86 K. Temperatures outside 50 to 650 °C count as those ends, and without graphite 9 of the 15 precursors didn't decompose below 650 °C. Most of the processes that grew the metal burn the ligands of Ru, Rh or Ir, and none confirms the model's growth from a chloride, or of a silicide or an aluminide. The model also missed our pass mark on published processes for Co, Cu, Ni, Pt, W and four nitrides, with no silicide or aluminide among them. They were listed beforehand, but the model was then changed after runs on closely related cycles, and a few weren't calculated. In rev-vdW-DF2 it grew the metal in 13 of 15 that did (7 if every adsorbate crowds every other, and 4 in RPBE), though two of those were only a Cu precursor's own decomposition. The count stayed at 13 until more of nitrogen's steps were added, which made it 14, but that came after these results had been seen, so the gain is no test. It grew the metal in just 2 of 12 more that had been set aside as poorer tests. It grew a conducting nitride in 2 of 10 that did, and only from 450 °C. Of 28 that gave an oxide, another nitride or nothing, it wrongly grew the conductor in 11 (4 with that crowding), and nothing in 14. With O₂ or O₃ as the only co-reactant, all 12 processes of Co, Cu, Ni and W really gave oxides, but it gave the metal in 7. It was off by a mean 122 K (23% of the absolute temperature; +89 K with its sign) in 11 lowest reported temperatures of growth, most of all on the nitrides, against 79 K for guessing their median. In 11 temperatures of decomposition, many only bounds and none on Cu or Ni, it was off by 264 K (51%; +264 K), or 135 K (26%; +84 K) with graphite, against 66 K. Those figures count as 650 °C the 2 that didn't grow below that, and the 7 that didn't decompose (1 with graphite)."], "members": [{"member": "Ni(CH2CHCH2)2", "note": "Perhaps lower in rev-vdW-DF2, r²SCAN+rVV10, optB88-vdW and RPBE. With shared crowding, 373 K. Any metal from the precursor by itself grows at this compound face's rates, though it would soon cover the face, so such growth may be false. The precursor's carbon has no sink in the model's main runs, so any that stays shuts the face, and limits the growth by assumption. A lack of deposition by the precursor alone, or a window's upper end, is therefore no sign that it's stable. In the other limit, if its carbon can also become graphite with no barrier, which may be too easy, the precursor alone first goes on depositing at 575 °C in rev-vdW-DF2. Only bare C atoms and chains become graphite, so any other fragments can jam the face, and delay that by over 100 K."}, {"member": "Ni(CH2CHCH2)Cp", "note": "Perhaps lower in rev-vdW-DF2, r²SCAN+rVV10, optB88-vdW and RPBE. With shared crowding, 423 K. Any metal from the precursor by itself grows at this compound face's rates, though it would soon cover the face, so such growth may be false. As the precursor lands, a ligand already lets go of much of its hold on the metal, so its binding includes that, and its first barriers aren't those of the whole molecule. Whether a search finds such a form is partly chance, and can make similar precursors' binding differ by over 2 eV. The precursor's carbon has no sink in the model's main runs, so any that stays shuts the face, and limits the growth by assumption. A lack of deposition by the precursor alone, or a window's upper end, is therefore no sign that it's stable. In the other limit, if its carbon can also become graphite with no barrier, which may be too easy, the precursor alone first goes on depositing at 450 °C in rev-vdW-DF2. Only bare C atoms and chains become graphite, so any other fragments can jam the face, and delay that by over 100 K. Near or below the simulated amounts of C*, DFT's layers rebuild the face or react, so their saturation is unsure, and a real face may go on reacting."}, {"member": "Ni(CO)4", "note": "Perhaps lower in rev-vdW-DF2, optB88-vdW and RPBE. Any metal from the precursor by itself grows at this compound face's rates, though it would soon cover the face, so such growth may be false. The precursor's carbon has no sink in the model's main runs, so any that stays shuts the face, and limits the growth by assumption. A lack of deposition by the precursor alone, or a window's upper end, is therefore no sign that it's stable. In the other limit, if its carbon can also become graphite with no barrier, which may be too easy, the precursor alone first goes on depositing at 125 °C in rev-vdW-DF2. Only bare C atoms and chains become graphite, so any other fragments can jam the face, and delay that by over 100 K. In r²SCAN+rVV10 the equations couldn't be integrated at some temperatures up to 400 °C, which count as giving no growth. Near or below the simulated amounts of C* and O*, DFT's layers rebuild the face or react, so their saturation is unsure, and a real face may go on reacting.", "r²SCAN+rVV10": 373.0}, {"member": "Ni(EtCp)2", "note": "Perhaps lower in rev-vdW-DF2, r²SCAN+rVV10, optB88-vdW and RPBE. The precursor's carbon has no sink in the model's main runs, so any that stays shuts the face, and limits the growth by assumption. A lack of deposition by the precursor alone, or a window's upper end, is therefore no sign that it's stable. In the other limit, if its carbon can also become graphite with no barrier, which may be too easy, the precursor alone first goes on depositing at 400 °C in rev-vdW-DF2. Only bare C atoms and chains become graphite, so any other fragments can jam the face, and delay that by over 100 K. Near or below the simulated amounts of C*, DFT's layers rebuild the face or react, so their saturation is unsure, and a real face may go on reacting."}, {"member": "Ni(Me-amd)2", "note": "Perhaps lower in rev-vdW-DF2, r²SCAN+rVV10, optB88-vdW and RPBE. Any metal from the precursor by itself grows at this compound face's rates, though it would soon cover the face, so such growth may be false. As the precursor lands, a ligand already lets go of much of its hold on the metal, so its binding includes that, and its first barriers aren't those of the whole molecule. Whether a search finds such a form is partly chance, and can make similar precursors' binding differ by over 2 eV. The precursor's carbon has no sink in the model's main runs, so any that stays shuts the face, and limits the growth by assumption. A lack of deposition by the precursor alone, or a window's upper end, is therefore no sign that it's stable. In the other limit, if its carbon can also become graphite with no barrier, which may be too easy, the precursor alone first goes on depositing at 50 °C in rev-vdW-DF2. Only bare C atoms and chains become graphite, so any other fragments can jam the face, and delay that by over 100 K. In r²SCAN+rVV10 the equations couldn't be integrated at some temperatures up to 400 °C, which count as giving no growth."}, {"member": "Ni(acac)2", "note": "Perhaps lower in rev-vdW-DF2, r²SCAN+rVV10, optB88-vdW and RPBE. As the precursor lands, a ligand already lets go of much of its hold on the metal, so its binding includes that, and its first barriers aren't those of the whole molecule. Whether a search finds such a form is partly chance, and can make similar precursors' binding differ by over 2 eV. The precursor's carbon has no sink in the model's main runs, so any that stays shuts the face, and limits the growth by assumption. A lack of deposition by the precursor alone, or a window's upper end, is therefore no sign that it's stable. In the other limit, if its carbon can also become graphite with no barrier, which may be too easy, the precursor alone still stops up to 650 °C in rev-vdW-DF2. Other residues, or fragments that don't reach bare C, can still shut the face, so that is no sign of stability either. In r²SCAN+rVV10 the equations couldn't be integrated at some temperatures up to 400 °C, which count as giving no growth. Near or below the simulated amounts of O*, DFT's layers rebuild the face or react, so their saturation is unsure, and a real face may go on reacting."}, {"member": "Ni(dmap)2", "note": "Perhaps lower in optB88-vdW. With shared crowding, 373 K. Any metal from the precursor by itself grows at this compound face's rates, though it would soon cover the face, so such growth may be false. As the precursor lands, a ligand already lets go of much of its hold on the metal, so its binding includes that, and its first barriers aren't those of the whole molecule. Whether a search finds such a form is partly chance, and can make similar precursors' binding differ by over 2 eV. The precursor's carbon has no sink in the model's main runs, so any that stays shuts the face, and limits the growth by assumption. A lack of deposition by the precursor alone, or a window's upper end, is therefore no sign that it's stable. In the other limit, if its carbon can also become graphite with no barrier, which may be too easy, the precursor alone first goes on depositing at 50 °C in rev-vdW-DF2. Only bare C atoms and chains become graphite, so any other fragments can jam the face, and delay that by over 100 K. Near or below the simulated amounts of O*, DFT's layers rebuild the face or react, so their saturation is unsure, and a real face may go on reacting.", "rev-vdW-DF2": 398.0, "r²SCAN+rVV10": 423.0, "RPBE": 423.0}, {"member": "Ni(iPr-amd)2", "note": "None up to 923 K in RPBE. Perhaps lower in rev-vdW-DF2, r²SCAN+rVV10 and optB88-vdW. The precursor's carbon has no sink in the model's main runs, so any that stays shuts the face, and limits the growth by assumption. A lack of deposition by the precursor alone, or a window's upper end, is therefore no sign that it's stable. In the other limit, if its carbon can also become graphite with no barrier, which may be too easy, the precursor alone still stops up to 650 °C in rev-vdW-DF2. Other residues, or fragments that don't reach bare C, can still shut the face, so that is no sign of stability either. In r²SCAN+rVV10 the equations couldn't be integrated at some temperatures up to 400 °C, which count as giving no growth."}, {"member": "Ni(iPr-dad)2", "note": "None up to 923 K in RPBE. Perhaps lower in rev-vdW-DF2, r²SCAN+rVV10 and optB88-vdW. In RPBE it may lie at a temperature above 673 K whose equations couldn't be integrated. The precursor's carbon has no sink in the model's main runs, so any that stays shuts the face, and limits the growth by assumption. A lack of deposition by the precursor alone, or a window's upper end, is therefore no sign that it's stable. In the other limit, if its carbon can also become graphite with no barrier, which may be too easy, the precursor alone still stops up to 650 °C in rev-vdW-DF2. Other residues, or fragments that don't reach bare C, can still shut the face, so that is no sign of stability either. In r²SCAN+rVV10 the equations couldn't be integrated at some temperatures up to 400 °C, which count as giving no growth."}, {"member": "Ni(tmeda)Cl2", "note": "None up to 923 K in RPBE. Perhaps lower in rev-vdW-DF2 and r²SCAN+rVV10. Any metal from the precursor by itself grows at this compound face's rates, though it would soon cover the face, so such growth may be false. As the precursor lands, a ligand already lets go of much of its hold on the metal, so its binding includes that, and its first barriers aren't those of the whole molecule. Whether a search finds such a form is partly chance, and can make similar precursors' binding differ by over 2 eV. The precursor's carbon has no sink in the model's main runs, so any that stays shuts the face, and limits the growth by assumption. A lack of deposition by the precursor alone, or a window's upper end, is therefore no sign that it's stable. In the other limit, if its carbon can also become graphite with no barrier, which may be too easy, the precursor alone first goes on depositing at 350 °C in rev-vdW-DF2. Only bare C atoms and chains become graphite, so any other fragments can jam the face, and delay that by over 100 K. Each functional takes free Ni(tmeda)Cl2 at its own lowest spin, with 0 unpaired electrons in rev-vdW-DF2, but 2 in r²SCAN+rVV10 and 2 in RPBE. On the face they all began from rev-vdW-DF2's spin, so one that favours another may bind it too weakly, by up to several tenths of an eV. Near or below the simulated amounts of C*, DFT's layers rebuild the face or react, so their saturation is unsure, and a real face may go on reacting.", "optB88-vdW": 348.0}, {"member": "NiCp(NO)", "note": "With shared crowding, 448 K. Any metal from the precursor by itself grows at this compound face's rates, though it would soon cover the face, so such growth may be false. As the precursor lands, a ligand already lets go of much of its hold on the metal, so its binding includes that, and its first barriers aren't those of the whole molecule. Whether a search finds such a form is partly chance, and can make similar precursors' binding differ by over 2 eV. The precursor's carbon has no sink in the model's main runs, so any that stays shuts the face, and limits the growth by assumption. A lack of deposition by the precursor alone, or a window's upper end, is therefore no sign that it's stable. In the other limit, if its carbon can also become graphite with no barrier, which may be too easy, the precursor alone still stops up to 650 °C in rev-vdW-DF2. Other residues, or fragments that don't reach bare C, can still shut the face, so that is no sign of stability either. Near or below the simulated amounts of O*, DFT's layers rebuild the face or react, so their saturation is unsure, and a real face may go on reacting.", "rev-vdW-DF2": 698.0, "r²SCAN+rVV10": 498.0, "optB88-vdW": 848.0, "RPBE": 798.0}]}, {"quantity": "the lowest temperature at which the precursor by itself goes on depositing if its carbon can also become graphite with no barrier, in K", "methods_and_checks": ["Our own mean-field simulations of thermal ALD on one face of the film, every 25 °C from 50 to 650 °C, with rate constants from plane-wave DFT: rev-vdW-DF2's structures and vibrations, and each functional's single points. Doses are 10 Pa of the precursor for 2 s and 100 Pa of each co-reactant for 10 s. optB88-vdW is close kin to rev-vdW-DF2, and RPBE has no dispersion, which can give a molecule a false barrier to landing. The model has only the film's own surface and buries free carbon only where a quantity says so, so it can miss the decomposition that ends a real window. It assumes that by-products never return, so that an uphill cycle can run, that a dose of Si or B limits itself, and that just one layer of a compound film can react in a cycle, and mixes freely. It also assumes that H and a co-reactant's own species don't crowd the precursor's, though in DFT's layers they do. Many windows rest on that, so a note gives rev-vdW-DF2's value with shared crowding where it differs. Each cycle has its own list of steps, whose choice can change a carbon-bearing precursor's growth hundreds of times, and decide whether there is any. A full layer can jam, since a step's products need their whole size in it, which can give a false lack of growth. Growth can be very sensitive to those sizes: making one residue 7% smaller cut one cycle's a hundredfold, and giving fragments that differ only in H their own sizes, in place of one, moved some onsets by over 200 K, in several functionals alike. Growth counts as the film's where it's near its composition, the precursor doesn't go on depositing with its residues, and no one foreign solid stays favoured, with over one atom a nm² of its foreign elements on the face, through all the doses (in unlimited growth, the precursor's) of the last cycle, or of most of the last ones where they swing. One usually is after some dose, so a real film may be impure. Growth doesn't count as self-limited where a longer dose of the precursor, or of a co-reactant with Al or Zn, was found to raise the deposit steeply, to several layers. All four functionals put every checked deposition from a halide, a carbonyl or RuO4 too far uphill, by about half of its enthalpy's mean size, so a lack of growth, or etching, may be false even where they agree. This model missed our pass mark against published processes (70% of each outcome right, and temperatures within 50 K, better than guessing their median and 75% in order). So did an earlier version, whose cases guided its changes. It ran at its own doses, on flat faces, and is fitted to no case, but wasn't built blind to any. Growth counted, self-limited or not, at any temperature that the paper tried, unless one foreign solid stayed favoured. The figures are rev-vdW-DF2's. Its new cases are too few for a pass. Of 6 processes that grew the metal, it grew it in 3, but all of those are just old cases with one more dose. In 6 that grew an oxide or a nitride, it grew no metal, but nothing else either. For 7 precursors, its temperatures of decomposition were a mean 219 K from the published ones (42% of the absolute temperature; +162 K with its sign), or 120 K (23%; +40 K) if their carbon can become graphite, against 85 K for guessing their median. Many of the published ones are only upper bounds, and one is disputed. On the old cases, which are no test of the changes, it grew the metal in 19 of the 24 that did (RPBE in 4, and rev-vdW-DF2 in 2 if every adsorbate crowds every other), and wrongly in 3 of the 11 that didn't. It was off by 78 K (16%; +58 K) in 18 lowest reported temperatures of growth, against 47 K for guessing, and by 267 K (50%; +255 K) in 8 of decomposition, or 126 K (24%; +37 K) with graphite, against 86 K. Temperatures outside 50 to 650 °C count as those ends, and without graphite 9 of the 15 precursors didn't decompose below 650 °C. Most of the processes that grew the metal burn the ligands of Ru, Rh or Ir, and none confirms the model's growth from a chloride, or of a silicide or an aluminide. The model also missed our pass mark on published processes for Co, Cu, Ni, Pt, W and four nitrides, with no silicide or aluminide among them. They were listed beforehand, but the model was then changed after runs on closely related cycles, and a few weren't calculated. In rev-vdW-DF2 it grew the metal in 13 of 15 that did (7 if every adsorbate crowds every other, and 4 in RPBE), though two of those were only a Cu precursor's own decomposition. The count stayed at 13 until more of nitrogen's steps were added, which made it 14, but that came after these results had been seen, so the gain is no test. It grew the metal in just 2 of 12 more that had been set aside as poorer tests. It grew a conducting nitride in 2 of 10 that did, and only from 450 °C. Of 28 that gave an oxide, another nitride or nothing, it wrongly grew the conductor in 11 (4 with that crowding), and nothing in 14. With O₂ or O₃ as the only co-reactant, all 12 processes of Co, Cu, Ni and W really gave oxides, but it gave the metal in 7. It was off by a mean 122 K (23% of the absolute temperature; +89 K with its sign) in 11 lowest reported temperatures of growth, most of all on the nitrides, against 79 K for guessing their median. In 11 temperatures of decomposition, many only bounds and none on Cu or Ni, it was off by 264 K (51%; +264 K), or 135 K (26%; +84 K) with graphite, against 66 K. Those figures count as 650 °C the 2 that didn't grow below that, and the 7 that didn't decompose (1 with graphite)."], "members": [{"member": "Ni(CH2CHCH2)2", "note": "With shared crowding, 823 K. Any metal from the precursor by itself grows at this compound face's rates, though it would soon cover the face, so such growth may be false. The precursor's carbon has no sink in the model's main runs, so any that stays shuts the face, and limits the growth by assumption. A lack of deposition by the precursor alone, or a window's upper end, is therefore no sign that it's stable. In the other limit, if its carbon can also become graphite with no barrier, which may be too easy, the precursor alone first goes on depositing at 575 °C in rev-vdW-DF2. Only bare C atoms and chains become graphite, so any other fragments can jam the face, and delay that by over 100 K.", "rev-vdW-DF2": 848.0, "r²SCAN+rVV10": 923.0, "optB88-vdW": 848.0, "RPBE": 873.0}, {"member": "Ni(CH2CHCH2)Cp", "note": "With shared crowding, 773 K. Any metal from the precursor by itself grows at this compound face's rates, though it would soon cover the face, so such growth may be false. As the precursor lands, a ligand already lets go of much of its hold on the metal, so its binding includes that, and its first barriers aren't those of the whole molecule. Whether a search finds such a form is partly chance, and can make similar precursors' binding differ by over 2 eV. The precursor's carbon has no sink in the model's main runs, so any that stays shuts the face, and limits the growth by assumption. A lack of deposition by the precursor alone, or a window's upper end, is therefore no sign that it's stable. In the other limit, if its carbon can also become graphite with no barrier, which may be too easy, the precursor alone first goes on depositing at 450 °C in rev-vdW-DF2. Only bare C atoms and chains become graphite, so any other fragments can jam the face, and delay that by over 100 K. Near or below the simulated amounts of C*, DFT's layers rebuild the face or react, so their saturation is unsure, and a real face may go on reacting.", "rev-vdW-DF2": 723.0, "r²SCAN+rVV10": 723.0, "optB88-vdW": 698.0, "RPBE": 698.0}, {"member": "Ni(CO)4", "note": "Any metal from the precursor by itself grows at this compound face's rates, though it would soon cover the face, so such growth may be false. The precursor's carbon has no sink in the model's main runs, so any that stays shuts the face, and limits the growth by assumption. A lack of deposition by the precursor alone, or a window's upper end, is therefore no sign that it's stable. In the other limit, if its carbon can also become graphite with no barrier, which may be too easy, the precursor alone first goes on depositing at 125 °C in rev-vdW-DF2. Only bare C atoms and chains become graphite, so any other fragments can jam the face, and delay that by over 100 K. In r²SCAN+rVV10 the equations couldn't be integrated at some temperatures up to 400 °C, which count as giving no growth. Near or below the simulated amounts of C* and O*, DFT's layers rebuild the face or react, so their saturation is unsure, and a real face may go on reacting.", "rev-vdW-DF2": 398.0, "r²SCAN+rVV10": 448.0, "optB88-vdW": 373.0, "RPBE": 598.0}, {"member": "Ni(EtCp)2", "note": "No temperature can be given in RPBE. With shared crowding, none. The precursor's carbon has no sink in the model's main runs, so any that stays shuts the face, and limits the growth by assumption. A lack of deposition by the precursor alone, or a window's upper end, is therefore no sign that it's stable. In the other limit, if its carbon can also become graphite with no barrier, which may be too easy, the precursor alone first goes on depositing at 400 °C in rev-vdW-DF2. Only bare C atoms and chains become graphite, so any other fragments can jam the face, and delay that by over 100 K. Near or below the simulated amounts of C*, DFT's layers rebuild the face or react, so their saturation is unsure, and a real face may go on reacting.", "rev-vdW-DF2": 673.0, "r²SCAN+rVV10": 723.0, "optB88-vdW": 673.0}, {"member": "Ni(Me-amd)2", "note": "Perhaps lower in rev-vdW-DF2. With shared crowding, 448 K. Any metal from the precursor by itself grows at this compound face's rates, though it would soon cover the face, so such growth may be false. As the precursor lands, a ligand already lets go of much of its hold on the metal, so its binding includes that, and its first barriers aren't those of the whole molecule. Whether a search finds such a form is partly chance, and can make similar precursors' binding differ by over 2 eV. The precursor's carbon has no sink in the model's main runs, so any that stays shuts the face, and limits the growth by assumption. A lack of deposition by the precursor alone, or a window's upper end, is therefore no sign that it's stable. In the other limit, if its carbon can also become graphite with no barrier, which may be too easy, the precursor alone first goes on depositing at 50 °C in rev-vdW-DF2. Only bare C atoms and chains become graphite, so any other fragments can jam the face, and delay that by over 100 K. In r²SCAN+rVV10 the equations couldn't be integrated at some temperatures up to 400 °C, which count as giving no growth.", "r²SCAN+rVV10": 373.0, "optB88-vdW": 348.0, "RPBE": 348.0}, {"member": "Ni(acac)2", "note": "No temperature can be given in rev-vdW-DF2, r²SCAN+rVV10, optB88-vdW and RPBE. In rev-vdW-DF2, r²SCAN+rVV10, optB88-vdW and RPBE it may lie at a temperature above 673 K whose equations couldn't be integrated. As the precursor lands, a ligand already lets go of much of its hold on the metal, so its binding includes that, and its first barriers aren't those of the whole molecule. Whether a search finds such a form is partly chance, and can make similar precursors' binding differ by over 2 eV. The precursor's carbon has no sink in the model's main runs, so any that stays shuts the face, and limits the growth by assumption. A lack of deposition by the precursor alone, or a window's upper end, is therefore no sign that it's stable. In the other limit, if its carbon can also become graphite with no barrier, which may be too easy, the precursor alone still stops up to 650 °C in rev-vdW-DF2. Other residues, or fragments that don't reach bare C, can still shut the face, so that is no sign of stability either. In r²SCAN+rVV10 the equations couldn't be integrated at some temperatures up to 400 °C, which count as giving no growth. Near or below the simulated amounts of O*, DFT's layers rebuild the face or react, so their saturation is unsure, and a real face may go on reacting."}, {"member": "Ni(dmap)2", "note": "Perhaps lower in rev-vdW-DF2, r²SCAN+rVV10 and optB88-vdW. With shared crowding, 373 K. Any metal from the precursor by itself grows at this compound face's rates, though it would soon cover the face, so such growth may be false. As the precursor lands, a ligand already lets go of much of its hold on the metal, so its binding includes that, and its first barriers aren't those of the whole molecule. Whether a search finds such a form is partly chance, and can make similar precursors' binding differ by over 2 eV. The precursor's carbon has no sink in the model's main runs, so any that stays shuts the face, and limits the growth by assumption. A lack of deposition by the precursor alone, or a window's upper end, is therefore no sign that it's stable. In the other limit, if its carbon can also become graphite with no barrier, which may be too easy, the precursor alone first goes on depositing at 50 °C in rev-vdW-DF2. Only bare C atoms and chains become graphite, so any other fragments can jam the face, and delay that by over 100 K. Near or below the simulated amounts of O*, DFT's layers rebuild the face or react, so their saturation is unsure, and a real face may go on reacting.", "RPBE": 398.0}, {"member": "Ni(iPr-amd)2", "note": "No temperature can be given in rev-vdW-DF2, r²SCAN+rVV10, optB88-vdW and RPBE. In rev-vdW-DF2, r²SCAN+rVV10 and optB88-vdW it may lie at a temperature above 673 K whose equations couldn't be integrated. The precursor's carbon has no sink in the model's main runs, so any that stays shuts the face, and limits the growth by assumption. A lack of deposition by the precursor alone, or a window's upper end, is therefore no sign that it's stable. In the other limit, if its carbon can also become graphite with no barrier, which may be too easy, the precursor alone still stops up to 650 °C in rev-vdW-DF2. Other residues, or fragments that don't reach bare C, can still shut the face, so that is no sign of stability either. In r²SCAN+rVV10 the equations couldn't be integrated at some temperatures up to 400 °C, which count as giving no growth."}, {"member": "Ni(iPr-dad)2", "note": "No temperature can be given in rev-vdW-DF2, r²SCAN+rVV10, optB88-vdW and RPBE. In rev-vdW-DF2, r²SCAN+rVV10, optB88-vdW and RPBE it may lie at a temperature above 673 K whose equations couldn't be integrated. The precursor's carbon has no sink in the model's main runs, so any that stays shuts the face, and limits the growth by assumption. A lack of deposition by the precursor alone, or a window's upper end, is therefore no sign that it's stable. In the other limit, if its carbon can also become graphite with no barrier, which may be too easy, the precursor alone still stops up to 650 °C in rev-vdW-DF2. Other residues, or fragments that don't reach bare C, can still shut the face, so that is no sign of stability either. In r²SCAN+rVV10 the equations couldn't be integrated at some temperatures up to 400 °C, which count as giving no growth."}, {"member": "Ni(tmeda)Cl2", "note": "With shared crowding, 648 K. Any metal from the precursor by itself grows at this compound face's rates, though it would soon cover the face, so such growth may be false. As the precursor lands, a ligand already lets go of much of its hold on the metal, so its binding includes that, and its first barriers aren't those of the whole molecule. Whether a search finds such a form is partly chance, and can make similar precursors' binding differ by over 2 eV. The precursor's carbon has no sink in the model's main runs, so any that stays shuts the face, and limits the growth by assumption. A lack of deposition by the precursor alone, or a window's upper end, is therefore no sign that it's stable. In the other limit, if its carbon can also become graphite with no barrier, which may be too easy, the precursor alone first goes on depositing at 350 °C in rev-vdW-DF2. Only bare C atoms and chains become graphite, so any other fragments can jam the face, and delay that by over 100 K. Each functional takes free Ni(tmeda)Cl2 at its own lowest spin, with 0 unpaired electrons in rev-vdW-DF2, but 2 in r²SCAN+rVV10 and 2 in RPBE. On the face they all began from rev-vdW-DF2's spin, so one that favours another may bind it too weakly, by up to several tenths of an eV. Near or below the simulated amounts of C*, DFT's layers rebuild the face or react, so their saturation is unsure, and a real face may go on reacting.", "rev-vdW-DF2": 623.0, "r²SCAN+rVV10": 648.0, "optB88-vdW": 623.0, "RPBE": 848.0}, {"member": "NiCp(NO)", "note": "No temperature can be given in rev-vdW-DF2, r²SCAN+rVV10, optB88-vdW and RPBE. Any metal from the precursor by itself grows at this compound face's rates, though it would soon cover the face, so such growth may be false. As the precursor lands, a ligand already lets go of much of its hold on the metal, so its binding includes that, and its first barriers aren't those of the whole molecule. Whether a search finds such a form is partly chance, and can make similar precursors' binding differ by over 2 eV. The precursor's carbon has no sink in the model's main runs, so any that stays shuts the face, and limits the growth by assumption. A lack of deposition by the precursor alone, or a window's upper end, is therefore no sign that it's stable. In the other limit, if its carbon can also become graphite with no barrier, which may be too easy, the precursor alone still stops up to 650 °C in rev-vdW-DF2. Other residues, or fragments that don't reach bare C, can still shut the face, so that is no sign of stability either. Near or below the simulated amounts of O*, DFT's layers rebuild the face or react, so their saturation is unsure, and a real face may go on reacting."}]}, {"quantity": "the width of the film's window of self-limited growth up to 400 °C, in K (25 for each temperature in it)", "methods_and_checks": ["Our own mean-field simulations of thermal ALD on one face of the film, every 25 °C from 50 to 650 °C, with rate constants from plane-wave DFT: rev-vdW-DF2's structures and vibrations, and each functional's single points. Doses are 10 Pa of the precursor for 2 s and 100 Pa of each co-reactant for 10 s. optB88-vdW is close kin to rev-vdW-DF2, and RPBE has no dispersion, which can give a molecule a false barrier to landing. The model has only the film's own surface and buries free carbon only where a quantity says so, so it can miss the decomposition that ends a real window. It assumes that by-products never return, so that an uphill cycle can run, that a dose of Si or B limits itself, and that just one layer of a compound film can react in a cycle, and mixes freely. It also assumes that H and a co-reactant's own species don't crowd the precursor's, though in DFT's layers they do. Many windows rest on that, so a note gives rev-vdW-DF2's value with shared crowding where it differs. Each cycle has its own list of steps, whose choice can change a carbon-bearing precursor's growth hundreds of times, and decide whether there is any. A full layer can jam, since a step's products need their whole size in it, which can give a false lack of growth. Growth can be very sensitive to those sizes: making one residue 7% smaller cut one cycle's a hundredfold, and giving fragments that differ only in H their own sizes, in place of one, moved some onsets by over 200 K, in several functionals alike. Growth counts as the film's where it's near its composition, the precursor doesn't go on depositing with its residues, and no one foreign solid stays favoured, with over one atom a nm² of its foreign elements on the face, through all the doses (in unlimited growth, the precursor's) of the last cycle, or of most of the last ones where they swing. One usually is after some dose, so a real film may be impure. Growth doesn't count as self-limited where a longer dose of the precursor, or of a co-reactant with Al or Zn, was found to raise the deposit steeply, to several layers. All four functionals put every checked deposition from a halide, a carbonyl or RuO4 too far uphill, by about half of its enthalpy's mean size, so a lack of growth, or etching, may be false even where they agree. This model missed our pass mark against published processes (70% of each outcome right, and temperatures within 50 K, better than guessing their median and 75% in order). So did an earlier version, whose cases guided its changes. It ran at its own doses, on flat faces, and is fitted to no case, but wasn't built blind to any. Growth counted, self-limited or not, at any temperature that the paper tried, unless one foreign solid stayed favoured. The figures are rev-vdW-DF2's. Its new cases are too few for a pass. Of 6 processes that grew the metal, it grew it in 3, but all of those are just old cases with one more dose. In 6 that grew an oxide or a nitride, it grew no metal, but nothing else either. For 7 precursors, its temperatures of decomposition were a mean 219 K from the published ones (42% of the absolute temperature; +162 K with its sign), or 120 K (23%; +40 K) if their carbon can become graphite, against 85 K for guessing their median. Many of the published ones are only upper bounds, and one is disputed. On the old cases, which are no test of the changes, it grew the metal in 19 of the 24 that did (RPBE in 4, and rev-vdW-DF2 in 2 if every adsorbate crowds every other), and wrongly in 3 of the 11 that didn't. It was off by 78 K (16%; +58 K) in 18 lowest reported temperatures of growth, against 47 K for guessing, and by 267 K (50%; +255 K) in 8 of decomposition, or 126 K (24%; +37 K) with graphite, against 86 K. Temperatures outside 50 to 650 °C count as those ends, and without graphite 9 of the 15 precursors didn't decompose below 650 °C. Most of the processes that grew the metal burn the ligands of Ru, Rh or Ir, and none confirms the model's growth from a chloride, or of a silicide or an aluminide. The model also missed our pass mark on published processes for Co, Cu, Ni, Pt, W and four nitrides, with no silicide or aluminide among them. They were listed beforehand, but the model was then changed after runs on closely related cycles, and a few weren't calculated. In rev-vdW-DF2 it grew the metal in 13 of 15 that did (7 if every adsorbate crowds every other, and 4 in RPBE), though two of those were only a Cu precursor's own decomposition. The count stayed at 13 until more of nitrogen's steps were added, which made it 14, but that came after these results had been seen, so the gain is no test. It grew the metal in just 2 of 12 more that had been set aside as poorer tests. It grew a conducting nitride in 2 of 10 that did, and only from 450 °C. Of 28 that gave an oxide, another nitride or nothing, it wrongly grew the conductor in 11 (4 with that crowding), and nothing in 14. With O₂ or O₃ as the only co-reactant, all 12 processes of Co, Cu, Ni and W really gave oxides, but it gave the metal in 7. It was off by a mean 122 K (23% of the absolute temperature; +89 K with its sign) in 11 lowest reported temperatures of growth, most of all on the nitrides, against 79 K for guessing their median. In 11 temperatures of decomposition, many only bounds and none on Cu or Ni, it was off by 264 K (51%; +264 K), or 135 K (26%; +84 K) with graphite, against 66 K. Those figures count as 650 °C the 2 that didn't grow below that, and the 7 that didn't decompose (1 with graphite)."], "members": [{"member": "Ni(CH2CHCH2)2", "note": "Any metal from the precursor by itself grows at this compound face's rates, though it would soon cover the face, so such growth may be false. The precursor's carbon has no sink in the model's main runs, so any that stays shuts the face, and limits the growth by assumption. A lack of deposition by the precursor alone, or a window's upper end, is therefore no sign that it's stable. In the other limit, if its carbon can also become graphite with no barrier, which may be too easy, the precursor alone first goes on depositing at 575 °C in rev-vdW-DF2. Only bare C atoms and chains become graphite, so any other fragments can jam the face, and delay that by over 100 K.", "rev-vdW-DF2": 0.0, "r²SCAN+rVV10": 0.0, "optB88-vdW": 0.0, "RPBE": 0.0}, {"member": "Ni(CH2CHCH2)Cp", "note": "Any metal from the precursor by itself grows at this compound face's rates, though it would soon cover the face, so such growth may be false. As the precursor lands, a ligand already lets go of much of its hold on the metal, so its binding includes that, and its first barriers aren't those of the whole molecule. Whether a search finds such a form is partly chance, and can make similar precursors' binding differ by over 2 eV. The precursor's carbon has no sink in the model's main runs, so any that stays shuts the face, and limits the growth by assumption. A lack of deposition by the precursor alone, or a window's upper end, is therefore no sign that it's stable. In the other limit, if its carbon can also become graphite with no barrier, which may be too easy, the precursor alone first goes on depositing at 450 °C in rev-vdW-DF2. Only bare C atoms and chains become graphite, so any other fragments can jam the face, and delay that by over 100 K. Near or below the simulated amounts of C*, DFT's layers rebuild the face or react, so their saturation is unsure, and a real face may go on reacting.", "rev-vdW-DF2": 0.0, "r²SCAN+rVV10": 0.0, "optB88-vdW": 0.0, "RPBE": 0.0}, {"member": "Ni(CO)4", "note": "Any metal from the precursor by itself grows at this compound face's rates, though it would soon cover the face, so such growth may be false. The precursor's carbon has no sink in the model's main runs, so any that stays shuts the face, and limits the growth by assumption. A lack of deposition by the precursor alone, or a window's upper end, is therefore no sign that it's stable. In the other limit, if its carbon can also become graphite with no barrier, which may be too easy, the precursor alone first goes on depositing at 125 °C in rev-vdW-DF2. Only bare C atoms and chains become graphite, so any other fragments can jam the face, and delay that by over 100 K. In r²SCAN+rVV10 the equations couldn't be integrated at some temperatures up to 400 °C, which count as giving no growth. Near or below the simulated amounts of C* and O*, DFT's layers rebuild the face or react, so their saturation is unsure, and a real face may go on reacting.", "rev-vdW-DF2": 0.0, "r²SCAN+rVV10": 0.0, "optB88-vdW": 0.0, "RPBE": 0.0}, {"member": "Ni(EtCp)2", "note": "The precursor's carbon has no sink in the model's main runs, so any that stays shuts the face, and limits the growth by assumption. A lack of deposition by the precursor alone, or a window's upper end, is therefore no sign that it's stable. In the other limit, if its carbon can also become graphite with no barrier, which may be too easy, the precursor alone first goes on depositing at 400 °C in rev-vdW-DF2. Only bare C atoms and chains become graphite, so any other fragments can jam the face, and delay that by over 100 K. Near or below the simulated amounts of C*, DFT's layers rebuild the face or react, so their saturation is unsure, and a real face may go on reacting.", "rev-vdW-DF2": 0.0, "r²SCAN+rVV10": 0.0, "optB88-vdW": 0.0, "RPBE": 0.0}, {"member": "Ni(Me-amd)2", "note": "Any metal from the precursor by itself grows at this compound face's rates, though it would soon cover the face, so such growth may be false. As the precursor lands, a ligand already lets go of much of its hold on the metal, so its binding includes that, and its first barriers aren't those of the whole molecule. Whether a search finds such a form is partly chance, and can make similar precursors' binding differ by over 2 eV. The precursor's carbon has no sink in the model's main runs, so any that stays shuts the face, and limits the growth by assumption. A lack of deposition by the precursor alone, or a window's upper end, is therefore no sign that it's stable. In the other limit, if its carbon can also become graphite with no barrier, which may be too easy, the precursor alone first goes on depositing at 50 °C in rev-vdW-DF2. Only bare C atoms and chains become graphite, so any other fragments can jam the face, and delay that by over 100 K. In r²SCAN+rVV10 the equations couldn't be integrated at some temperatures up to 400 °C, which count as giving no growth. ", "rev-vdW-DF2": 0.0, "r²SCAN+rVV10": 0.0, "optB88-vdW": 0.0, "RPBE": 0.0}, {"member": "Ni(acac)2", "note": "As the precursor lands, a ligand already lets go of much of its hold on the metal, so its binding includes that, and its first barriers aren't those of the whole molecule. Whether a search finds such a form is partly chance, and can make similar precursors' binding differ by over 2 eV. The precursor's carbon has no sink in the model's main runs, so any that stays shuts the face, and limits the growth by assumption. A lack of deposition by the precursor alone, or a window's upper end, is therefore no sign that it's stable. In the other limit, if its carbon can also become graphite with no barrier, which may be too easy, the precursor alone still stops up to 650 °C in rev-vdW-DF2. Other residues, or fragments that don't reach bare C, can still shut the face, so that is no sign of stability either. In r²SCAN+rVV10 the equations couldn't be integrated at some temperatures up to 400 °C, which count as giving no growth. Near or below the simulated amounts of O*, DFT's layers rebuild the face or react, so their saturation is unsure, and a real face may go on reacting.", "rev-vdW-DF2": 0.0, "r²SCAN+rVV10": 0.0, "optB88-vdW": 0.0, "RPBE": 0.0}, {"member": "Ni(dmap)2", "note": "Any metal from the precursor by itself grows at this compound face's rates, though it would soon cover the face, so such growth may be false. As the precursor lands, a ligand already lets go of much of its hold on the metal, so its binding includes that, and its first barriers aren't those of the whole molecule. Whether a search finds such a form is partly chance, and can make similar precursors' binding differ by over 2 eV. The precursor's carbon has no sink in the model's main runs, so any that stays shuts the face, and limits the growth by assumption. A lack of deposition by the precursor alone, or a window's upper end, is therefore no sign that it's stable. In the other limit, if its carbon can also become graphite with no barrier, which may be too easy, the precursor alone first goes on depositing at 50 °C in rev-vdW-DF2. Only bare C atoms and chains become graphite, so any other fragments can jam the face, and delay that by over 100 K. At 400 °C in rev-vdW-DF2; 150 °C in r²SCAN+rVV10 the cycles don't settle, but swing, and their mean is given. Such swings need the model's uniform layer, and may not be real. Near or below the simulated amounts of O*, DFT's layers rebuild the face or react, so their saturation is unsure, and a real face may go on reacting.", "rev-vdW-DF2": 0.0, "r²SCAN+rVV10": 0.0, "optB88-vdW": 0.0, "RPBE": 0.0}, {"member": "Ni(iPr-amd)2", "note": "The precursor's carbon has no sink in the model's main runs, so any that stays shuts the face, and limits the growth by assumption. A lack of deposition by the precursor alone, or a window's upper end, is therefore no sign that it's stable. In the other limit, if its carbon can also become graphite with no barrier, which may be too easy, the precursor alone still stops up to 650 °C in rev-vdW-DF2. Other residues, or fragments that don't reach bare C, can still shut the face, so that is no sign of stability either. In r²SCAN+rVV10 the equations couldn't be integrated at some temperatures up to 400 °C, which count as giving no growth.", "rev-vdW-DF2": 0.0, "r²SCAN+rVV10": 0.0, "optB88-vdW": 0.0, "RPBE": 0.0}, {"member": "Ni(iPr-dad)2", "note": "The precursor's carbon has no sink in the model's main runs, so any that stays shuts the face, and limits the growth by assumption. A lack of deposition by the precursor alone, or a window's upper end, is therefore no sign that it's stable. In the other limit, if its carbon can also become graphite with no barrier, which may be too easy, the precursor alone still stops up to 650 °C in rev-vdW-DF2. Other residues, or fragments that don't reach bare C, can still shut the face, so that is no sign of stability either. In r²SCAN+rVV10 the equations couldn't be integrated at some temperatures up to 400 °C, which count as giving no growth.", "rev-vdW-DF2": 0.0, "r²SCAN+rVV10": 0.0, "optB88-vdW": 0.0, "RPBE": 0.0}, {"member": "Ni(tmeda)Cl2", "note": "Any metal from the precursor by itself grows at this compound face's rates, though it would soon cover the face, so such growth may be false. As the precursor lands, a ligand already lets go of much of its hold on the metal, so its binding includes that, and its first barriers aren't those of the whole molecule. Whether a search finds such a form is partly chance, and can make similar precursors' binding differ by over 2 eV. The precursor's carbon has no sink in the model's main runs, so any that stays shuts the face, and limits the growth by assumption. A lack of deposition by the precursor alone, or a window's upper end, is therefore no sign that it's stable. In the other limit, if its carbon can also become graphite with no barrier, which may be too easy, the precursor alone first goes on depositing at 350 °C in rev-vdW-DF2. Only bare C atoms and chains become graphite, so any other fragments can jam the face, and delay that by over 100 K. Each functional takes free Ni(tmeda)Cl2 at its own lowest spin, with 0 unpaired electrons in rev-vdW-DF2, but 2 in r²SCAN+rVV10 and 2 in RPBE. On the face they all began from rev-vdW-DF2's spin, so one that favours another may bind it too weakly, by up to several tenths of an eV. Near or below the simulated amounts of C*, DFT's layers rebuild the face or react, so their saturation is unsure, and a real face may go on reacting.", "rev-vdW-DF2": 0.0, "r²SCAN+rVV10": 0.0, "optB88-vdW": 0.0, "RPBE": 0.0}, {"member": "NiCl2", "note": "For this halide the functionals may err downhill. rev-vdW-DF2's enthalpy of NiCl2(g) → Ni(s) + Cl2(g) at 25 °C is 0.29 eV, 63% under CCSD(T)'s 0.78 (which uses the metal's measured sublimation), and optB88-vdW's is near it. So their growth, above all by the precursor alone, may be false or begin too cold. Any metal from the precursor by itself grows at this compound face's rates, though it would soon cover the face, so such growth may be false. In rev-vdW-DF2 NiCl2's dose is over 10,000 times its vapour pressure at 50 to 275 °C, so it would probably just condense there. The model doesn't let it, so any growth there may be false. In rev-vdW-DF2 at 275 to 400 °C a dose converts or removes nearly all of the main solid in the one layer within reach, so with a deeper reach it might go on. Near or below the simulated amounts of C*, DFT's layers rebuild the face or react, so their saturation is unsure, and a real face may go on reacting.", "rev-vdW-DF2": 0.0, "r²SCAN+rVV10": 0.0, "optB88-vdW": 0.0, "RPBE": 0.0}, {"member": "NiCp(NO)", "note": "Any metal from the precursor by itself grows at this compound face's rates, though it would soon cover the face, so such growth may be false. As the precursor lands, a ligand already lets go of much of its hold on the metal, so its binding includes that, and its first barriers aren't those of the whole molecule. Whether a search finds such a form is partly chance, and can make similar precursors' binding differ by over 2 eV. The precursor's carbon has no sink in the model's main runs, so any that stays shuts the face, and limits the growth by assumption. A lack of deposition by the precursor alone, or a window's upper end, is therefore no sign that it's stable. In the other limit, if its carbon can also become graphite with no barrier, which may be too easy, the precursor alone still stops up to 650 °C in rev-vdW-DF2. Other residues, or fragments that don't reach bare C, can still shut the face, so that is no sign of stability either. Near or below the simulated amounts of O*, DFT's layers rebuild the face or react, so their saturation is unsure, and a real face may go on reacting.", "rev-vdW-DF2": 0.0, "r²SCAN+rVV10": 0.0, "optB88-vdW": 0.0, "RPBE": 0.0}], "agreement": {"margin": 25.0, "all methods but RPBE": {"on_each_member's_sign": {"agree": 0, "disagree": 0, "too_close_to_tell": 12}, "on_each_pair's_order": {"agree": 0, "disagree": 0, "too_close_to_tell": 66}}, "all methods": {"on_each_member's_sign": {"agree": 0, "disagree": 0, "too_close_to_tell": 12}, "on_each_pair's_order": {"agree": 0, "disagree": 0, "too_close_to_tell": 66}}, "r²SCAN+rVV10 against rev-vdW-DF2": {"on_each_member's_sign": {"agree": 0, "disagree": 0, "too_close_to_tell": 12}, "on_each_pair's_order": {"agree": 0, "disagree": 0, "too_close_to_tell": 66}, "mean_difference": 0.0, "mean_absolute_difference_as_percent_of_the_mean_size": null, "mean_absolute_difference_in_changes_between_members_as_percent_of_their_mean_size": null}, "optB88-vdW against rev-vdW-DF2": {"on_each_member's_sign": {"agree": 0, "disagree": 0, "too_close_to_tell": 12}, "on_each_pair's_order": {"agree": 0, "disagree": 0, "too_close_to_tell": 66}, "mean_difference": 0.0, "mean_absolute_difference_as_percent_of_the_mean_size": null, "mean_absolute_difference_in_changes_between_members_as_percent_of_their_mean_size": null}, "RPBE against rev-vdW-DF2": {"on_each_member's_sign": {"agree": 0, "disagree": 0, "too_close_to_tell": 12}, "on_each_pair's_order": {"agree": 0, "disagree": 0, "too_close_to_tell": 66}, "mean_difference": 0.0, "mean_absolute_difference_as_percent_of_the_mean_size": null, "mean_absolute_difference_in_changes_between_members_as_percent_of_their_mean_size": null}}}]}